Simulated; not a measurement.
{"formula": "Ni6GeSe2", "space_group": "I4mm", "property": "a calculation that gave no result", "of": {"calculation": "magnetocrystalline anisotropy", "settings": {"functional": "r2SCAN", "self-consistent": false}}, "method": {"name": "magnetocrystalline anisotropy, for the crystal as relaxed in r²SCAN", "program": "dft"}, "caution": "The crystal's structure or ground state is in some doubt; see the notes after the results.", "structure": {"cell": {"a": 3.584, "c": 18.338}, "sites": [["Ni", "2a", 0, 0, 0], ["Ni", "2a", 0, 0, 0.2989], ["Ni", "4b", 0, 0.5, 0.0944], ["Ni", "4b", 0, 0.5, 0.405], ["Ge", "2a", 0, 0, 0.4984], ["Se", "2a", 0, 0, 0.1742], ["Se", "2a", 0, 0, 0.8169]], "relaxed_in": "r²SCAN", "starting_structure": "a guess, made by putting other elements into a known structure and scaling its cell"}, "ground_state": {"method": "r²SCAN", "program": "dft", "energy_above_hull_meV_per_atom": 53, "magnetic_order": "ferrimagnetic", "kind_of_order_is_decided_in_this_method": false}, "notes_on_the_results": {"notes": ["The anisotropy is not settled, since the spins' response to spin–orbit coupling comes out unstable. An unstable response may be the method's fault, or the calculated collinear order may be no minimum.", "The remaining notes are on the crystal's structure and ground state.", "The magnetic order is undecided, since the lowest states are too close to rank with confidence. DFT often gives a metal weak moments that the real one lacks, so this one's may not be real."]}, "run_times": {"this_calculation": ["r²SCAN single point with force-theorem magnetic anisotropy, stopped by an error, 2 runs (18 atoms, 225 k-points, spin-polarised): 7.0 min each on 16 vCPUs (AMD EPYC).", "r²SCAN single point with force-theorem magnetic anisotropy, stopped by an error (18 atoms, 225 k-points, spin-polarised): 5.8 min on 32 vCPUs (AMD EPYC).", "Together these used 6.8 vCPU-hours."]}}